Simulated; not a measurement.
{"formula": "Fr2MnTe2", "space_group": "Ibam", "property": "altermagnetism and spin splitting", "method": {"name": "r²SCAN+rVV10", "program": "dft", "known_error": "Its classing of a given order agreed with a second analysis for all 137 antiferromagnets in our tests, so it is as sure as the calculated order and structure."}, "notes": ["These values belong to the calculated collinear order, which may well not be the real one, and another order would have others.", "The values leave out spin–orbit coupling.", "The remaining notes are on the crystal's structure and ground state.", "Nearly all the compounds of Fr from which the hull is built are copies of like elements' compounds, so a missing competing phase is likelier than usual.", "Without a U, the gap in r²SCAN+rVV10 of a compound with moments on an open d shell can be several times too narrow.", "With spin–orbit coupling a gap in r²SCAN+rVV10 is usually too narrow, so it needn't be nearer the real one than the gap without.", "r²SCAN+rVV10 can choose the wrong magnetic order, or give one to a crystal that really has none."], "values": {"is_altermagnet": false, "largest_spin_moment_within_a_sphere_μB": 4.33}, "structure": {"cell": {"a": 8.026, "b": 15.49, "c": 7.142}, "sites": [["Fr", "8j", 0.1666, 0.3527, 0], ["Mn", "4a", 0, 0, 0.25], ["Te", "8j", 0.1796, 0.0983, 0]], "relaxed_in": "r²SCAN+rVV10", "starting_structure": "a guess, made by putting other elements into another crystal's structure, with its cell estimated from like compounds, by learned potentials and a fit to DFT's volumes"}, "ground_state": {"method": "r²SCAN+rVV10", "program": "dft", "energy_above_hull_meV_per_atom": 0, "magnetic_order": "antiferromagnetic"}, "notes_on_the_results": {"notes": ["In the calculated order, spins are opposed in all of the Mn–Mn pairs at 3.57 Å. The real crystal's pattern can be another.", "It isn't an altermagnet, since an inversion takes one spin's atoms to the other's, which makes the two spins' bands the same at every k-point. None of the orders that were searched is one."]}}